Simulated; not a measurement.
{"series": "Paramagnetic pairs with Be on a site of Ga in wurtzite GaN, at the charge -2", "what_changes": "its partner (a small v is a vacancy)", "about": "These values are gathered from the members' own records, and the series may have further members that aren't given here. A pair of members is compared in the methods that have both. The methods disagree on it if two put it in opposite orders, each by more than any stated margin, and it's otherwise too close to tell if one is within that margin. Signs are counted likewise. A percentage is null where the mean size is within the margin. Agreement between methods doesn't show that they're right.", "quantities": [{"quantity": "the principal hyperfine coupling of ⁶⁹Ga, for the shell and along the axis where it's largest in HSE06, in MHz", "methods_and_checks": ["These are calculated by DFT in VASP, in HSE06, a dielectric-dependent PBE0, r²SCAN and PBEsol, all at HSE06's static structure, with no spin–orbit coupling. Even in the hybrids, a small isotropic part can be off by tens of per cent or more for that reason, as each record's tests on radicals show. Each cell has one k-point. For the same spin density a coupling goes as 1/S. Against measured couplings, HSE06's median error in size was 7% for nuclei other than transition-metal guests' own, which passed our check, and 39% for those, which missed it: d³ and d⁵ ions were too small, and the d⁷ and d⁸ ions of Co, Ni and Cu too large."], "members": [{"member": "Li_Ga, S = 1/2", "HSE06": -114.0, "DD-PBE0": -109.0, "r²SCAN": -117.0, "PBEsol": -97.6}, {"member": "v_Ga, S = 1", "HSE06": -61.3, "DD-PBE0": -58.6, "r²SCAN": -63.4, "PBEsol": -55.0}], "agreement": {"margin": 1.0, "all methods": {"on_each_member's_sign": {"agree": 2, "disagree": 0}, "on_each_pair's_order": {"agree": 1, "disagree": 0}}, "DD-PBE0 against HSE06": {"on_each_member's_sign": {"agree": 2, "disagree": 0}, "on_each_pair's_order": {"agree": 1, "disagree": 0}, "mean_difference": 3.85, "mean_absolute_difference_as_percent_of_the_mean_size": 4.4, "mean_absolute_difference_in_changes_between_members_as_percent_of_their_mean_size": 4.4}, "r²SCAN against HSE06": {"on_each_member's_sign": {"agree": 2, "disagree": 0}, "on_each_pair's_order": {"agree": 1, "disagree": 0}, "mean_difference": -2.55, "mean_absolute_difference_as_percent_of_the_mean_size": 2.9, "mean_absolute_difference_in_changes_between_members_as_percent_of_their_mean_size": 1.7}, "PBEsol against HSE06": {"on_each_member's_sign": {"agree": 2, "disagree": 0}, "on_each_pair's_order": {"agree": 1, "disagree": 0}, "mean_difference": 11.4, "mean_absolute_difference_as_percent_of_the_mean_size": 12.9, "mean_absolute_difference_in_changes_between_members_as_percent_of_their_mean_size": 19.2}}}, {"quantity": "the principal hyperfine coupling of ¹⁴N, for the shell and along the axis where it's largest in HSE06, in MHz", "methods_and_checks": ["These are calculated by DFT in VASP, in HSE06, a dielectric-dependent PBE0, r²SCAN and PBEsol, all at HSE06's static structure, with no spin–orbit coupling. Even in the hybrids, a small isotropic part can be off by tens of per cent or more for that reason, as each record's tests on radicals show. Each cell has one k-point. For the same spin density a coupling goes as 1/S. Against measured couplings, HSE06's median error in size was 7% for nuclei other than transition-metal guests' own, which passed our check, and 39% for those, which missed it: d³ and d⁵ ions were too small, and the d⁷ and d⁸ ions of Co, Ni and Cu too large."], "members": [{"member": "Li_Ga, S = 1/2", "HSE06": 102.0, "DD-PBE0": 97.8, "r²SCAN": 123.0, "PBEsol": 76.8}, {"member": "v_Ga, S = 1", "HSE06": 56.9, "DD-PBE0": 53.9, "r²SCAN": 65.4, "PBEsol": 39.9}], "agreement": {"margin": 1.0, "all methods": {"on_each_member's_sign": {"agree": 2, "disagree": 0}, "on_each_pair's_order": {"agree": 1, "disagree": 0}}, "DD-PBE0 against HSE06": {"on_each_member's_sign": {"agree": 2, "disagree": 0}, "on_each_pair's_order": {"agree": 1, "disagree": 0}, "mean_difference": -3.6, "mean_absolute_difference_as_percent_of_the_mean_size": 4.5, "mean_absolute_difference_in_changes_between_members_as_percent_of_their_mean_size": 2.7}, "r²SCAN against HSE06": {"on_each_member's_sign": {"agree": 2, "disagree": 0}, "on_each_pair's_order": {"agree": 1, "disagree": 0}, "mean_difference": 14.8, "mean_absolute_difference_as_percent_of_the_mean_size": 18.6, "mean_absolute_difference_in_changes_between_members_as_percent_of_their_mean_size": 27.7}, "PBEsol against HSE06": {"on_each_member's_sign": {"agree": 2, "disagree": 0}, "on_each_pair's_order": {"agree": 1, "disagree": 0}, "mean_difference": -21.1, "mean_absolute_difference_as_percent_of_the_mean_size": 26.6, "mean_absolute_difference_in_changes_between_members_as_percent_of_their_mean_size": 18.2}}}]}